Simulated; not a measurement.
{"series": "Selective deposition: each precursor on a layer of NMe₃ [trimethylamine] on bare Ru(0001)", "what_changes": "the precursor", "about": "These values are gathered from the members' own records, and the series may have further members that aren't given here. A pair of members is compared in the methods that have both. The methods disagree on it if two put it in opposite orders, each by more than any stated margin, and it's otherwise too close to tell if one is within that margin. Signs are counted likewise. A percentage is null where the mean size is within the margin. Agreement between methods doesn't show that they're right.", "quantities": [{"quantity": "the whole precursor's adsorption energy on the full layer, in eV", "methods_and_checks": ["Plane-wave PAW DFT on slabs in the DFT code. Learned potentials proposed the structures, r²SCAN+rVV10 converged them, and any other method is a single point on those. Energies have no zero-point terms. Each member has the fastest of its searched reactions, by transition-state theory at 250 °C and 10 Pa, so the sort can change along the series. A product can fall back until its by-product leaves, or until a further step uses it up, which is assumed to take a second. An H atom that splits off an arriving molecule on a metal is assumed not to return. The layer is one packing in a small periodic cell, on an ideal slab, and a missing molecule repeats in every cell. A real layer has a range of gaps, and boundaries and dirt, and can spread aside to make room. A co-reactant can also change it, as by hydrolysing a silane's remaining ligands. So these numbers don't say whether a real film grows. No barrier in a layer has been checked against a measurement. Forty cases on layers were searched again, from another seed and with twice the effort. In r²SCAN+rVV10, 76 bound states moved by 0.06 eV on average (5% of the binding), and three were lower by 0.2 to 0.9 eV. 126 reactions' tops moved by 0.15 eV (13% of their mean distance from the gas's level): 12 were lower by 0.2 to 1.3 eV, and 14 higher by 0.2 to 1.0. So the fastest rate at 250 °C moved over a hundredfold on 17 of 75 faces. Both searches share their potentials and their rules for sites, and can miss the same path. These are calculated steps on ideal slabs, and no forecast of whether or where a film grows, even where the methods agree. A rule that we built on such steps called 22 of 50 published cases of selective deposition rightly (44%), where always saying “no selectivity” gets 25."], "members": [{"member": "Hf(NMe₂)₄ [tetrakis(dimethylamido)hafnium]", "r²SCAN+rVV10": -0.82, "rev-vdW-DF2": -0.68, "optB88-vdW": -0.95}, {"member": "HfCl₄ [hafnium tetrachloride]", "note": "It binds more strongly beyond a barrier to its entry.", "r²SCAN+rVV10": -0.45, "rev-vdW-DF2": -0.38, "optB88-vdW": -0.61}, {"member": "HfCp(NMe₂)₃ [(cyclopentadienyl)tris(dimethylamido)hafnium]", "r²SCAN+rVV10": -0.88, "rev-vdW-DF2": -0.71, "optB88-vdW": -0.99}, {"member": "Ru(EtCp)₂ [bis(ethylcyclopentadienyl)ruthenium]", "r²SCAN+rVV10": -0.83, "rev-vdW-DF2": -0.68, "optB88-vdW": -0.95}, {"member": "RuO₄ [ruthenium tetroxide]", "r²SCAN+rVV10": -4.32, "rev-vdW-DF2": -3.69, "optB88-vdW": -3.9}]}, {"quantity": "the energy of the fastest reaction's top on the full layer, from the reactants, in eV", "methods_and_checks": ["Plane-wave PAW DFT on slabs in the DFT code. Learned potentials proposed the structures, r²SCAN+rVV10 converged them, and any other method is a single point on those. Energies have no zero-point terms. Each member has the fastest of its searched reactions, by transition-state theory at 250 °C and 10 Pa, so the sort can change along the series. A product can fall back until its by-product leaves, or until a further step uses it up, which is assumed to take a second. An H atom that splits off an arriving molecule on a metal is assumed not to return. The layer is one packing in a small periodic cell, on an ideal slab, and a missing molecule repeats in every cell. A real layer has a range of gaps, and boundaries and dirt, and can spread aside to make room. A co-reactant can also change it, as by hydrolysing a silane's remaining ligands. So these numbers don't say whether a real film grows. No barrier in a layer has been checked against a measurement. Forty cases on layers were searched again, from another seed and with twice the effort. In r²SCAN+rVV10, 76 bound states moved by 0.06 eV on average (5% of the binding), and three were lower by 0.2 to 0.9 eV. 126 reactions' tops moved by 0.15 eV (13% of their mean distance from the gas's level): 12 were lower by 0.2 to 1.3 eV, and 14 higher by 0.2 to 1.0. So the fastest rate at 250 °C moved over a hundredfold on 17 of 75 faces. Both searches share their potentials and their rules for sites, and can miss the same path. These are calculated steps on ideal slabs, and no forecast of whether or where a film grows, even where the methods agree. A rule that we built on such steps called 22 of 50 published cases of selective deposition rightly (44%), where always saying “no selectivity” gets 25."], "members": [{"member": "Hf(NMe₂)₄ [tetrakis(dimethylamido)hafnium]", "note": "Hf(NMe₂)₄ → C₈H₂₃HfN₄* + H*, by C–H scission.", "r²SCAN+rVV10": 0.48, "rev-vdW-DF2": 0.72, "optB88-vdW": 0.48}, {"member": "HfCl₄ [hafnium tetrachloride]", "note": "HfCl₄ → HfCl₃* + Cl*. Its top is a constrained structure, and no saddle. Somewhere on its path inhibitors have moved across the face, with no barrier calculated for that.", "r²SCAN+rVV10": -0.35, "rev-vdW-DF2": -0.21, "optB88-vdW": -0.45}, {"member": "HfCp(NMe₂)₃ [(cyclopentadienyl)tris(dimethylamido)hafnium]", "note": "HfCp(NMe₂)₃ → C₁₁H₂₂HfN₃* + H*, by C–H scission. Somewhere on its path inhibitors have moved across the face, with no barrier calculated for that.", "r²SCAN+rVV10": 0.58, "rev-vdW-DF2": 0.83, "optB88-vdW": 0.51}, {"member": "Ru(EtCp)₂ [bis(ethylcyclopentadienyl)ruthenium]", "note": "Ru(EtCp)₂ → C₁₄H₁₇Ru* + H*, by C–H scission.", "r²SCAN+rVV10": 0.47, "rev-vdW-DF2": 0.67, "optB88-vdW": 0.48}, {"member": "RuO₄ [ruthenium tetroxide]", "note": "RuO₄ → RuO₃* + O*. Its top is a constrained structure, and no saddle.", "r²SCAN+rVV10": -4.57, "rev-vdW-DF2": -3.77, "optB88-vdW": -3.91}]}, {"quantity": "the whole precursor's adsorption energy on the layer with one molecule missing, in eV", "methods_and_checks": ["Plane-wave PAW DFT on slabs in the DFT code. Learned potentials proposed the structures, r²SCAN+rVV10 converged them, and any other method is a single point on those. Energies have no zero-point terms. Each member has the fastest of its searched reactions, by transition-state theory at 250 °C and 10 Pa, so the sort can change along the series. A product can fall back until its by-product leaves, or until a further step uses it up, which is assumed to take a second. An H atom that splits off an arriving molecule on a metal is assumed not to return. The layer is one packing in a small periodic cell, on an ideal slab, and a missing molecule repeats in every cell. A real layer has a range of gaps, and boundaries and dirt, and can spread aside to make room. A co-reactant can also change it, as by hydrolysing a silane's remaining ligands. So these numbers don't say whether a real film grows. No barrier in a layer has been checked against a measurement. Forty cases on layers were searched again, from another seed and with twice the effort. In r²SCAN+rVV10, 76 bound states moved by 0.06 eV on average (5% of the binding), and three were lower by 0.2 to 0.9 eV. 126 reactions' tops moved by 0.15 eV (13% of their mean distance from the gas's level): 12 were lower by 0.2 to 1.3 eV, and 14 higher by 0.2 to 1.0. So the fastest rate at 250 °C moved over a hundredfold on 17 of 75 faces. Both searches share their potentials and their rules for sites, and can miss the same path. These are calculated steps on ideal slabs, and no forecast of whether or where a film grows, even where the methods agree. A rule that we built on such steps called 22 of 50 published cases of selective deposition rightly (44%), where always saying “no selectivity” gets 25."], "members": [{"member": "Hf(NMe₂)₄ [tetrakis(dimethylamido)hafnium]", "r²SCAN+rVV10": -1.09, "rev-vdW-DF2": -0.87, "optB88-vdW": -1.18}, {"member": "HfCl₄ [hafnium tetrachloride]", "r²SCAN+rVV10": -2.49, "rev-vdW-DF2": -1.97, "optB88-vdW": -2.0}, {"member": "HfCp(NMe₂)₃ [(cyclopentadienyl)tris(dimethylamido)hafnium]", "r²SCAN+rVV10": -1.07, "rev-vdW-DF2": -0.88, "optB88-vdW": -1.19}, {"member": "Ru(EtCp)₂ [bis(ethylcyclopentadienyl)ruthenium]", "r²SCAN+rVV10": -0.98, "rev-vdW-DF2": -0.82, "optB88-vdW": -1.09}, {"member": "RuO₄ [ruthenium tetroxide]", "r²SCAN+rVV10": -4.82, "rev-vdW-DF2": -4.14, "optB88-vdW": -4.29}]}, {"quantity": "the energy of the fastest reaction's top on the layer with one molecule missing, from the reactants, in eV", "methods_and_checks": ["Plane-wave PAW DFT on slabs in the DFT code. Learned potentials proposed the structures, r²SCAN+rVV10 converged them, and any other method is a single point on those. Energies have no zero-point terms. Each member has the fastest of its searched reactions, by transition-state theory at 250 °C and 10 Pa, so the sort can change along the series. A product can fall back until its by-product leaves, or until a further step uses it up, which is assumed to take a second. An H atom that splits off an arriving molecule on a metal is assumed not to return. The layer is one packing in a small periodic cell, on an ideal slab, and a missing molecule repeats in every cell. A real layer has a range of gaps, and boundaries and dirt, and can spread aside to make room. A co-reactant can also change it, as by hydrolysing a silane's remaining ligands. So these numbers don't say whether a real film grows. No barrier in a layer has been checked against a measurement. Forty cases on layers were searched again, from another seed and with twice the effort. In r²SCAN+rVV10, 76 bound states moved by 0.06 eV on average (5% of the binding), and three were lower by 0.2 to 0.9 eV. 126 reactions' tops moved by 0.15 eV (13% of their mean distance from the gas's level): 12 were lower by 0.2 to 1.3 eV, and 14 higher by 0.2 to 1.0. So the fastest rate at 250 °C moved over a hundredfold on 17 of 75 faces. Both searches share their potentials and their rules for sites, and can miss the same path. These are calculated steps on ideal slabs, and no forecast of whether or where a film grows, even where the methods agree. A rule that we built on such steps called 22 of 50 published cases of selective deposition rightly (44%), where always saying “no selectivity” gets 25."], "members": [{"member": "Hf(NMe₂)₄ [tetrakis(dimethylamido)hafnium]", "note": "Hf(NMe₂)₄ → C₈H₂₃HfN₄* + H*, by C–H scission.", "r²SCAN+rVV10": -0.32, "rev-vdW-DF2": -0.08, "optB88-vdW": -0.29}, {"member": "HfCl₄ [hafnium tetrachloride]", "note": "HfCl₄ → HfCl₃* + Cl*.", "r²SCAN+rVV10": -2.11, "rev-vdW-DF2": -1.56, "optB88-vdW": -1.58}, {"member": "HfCp(NMe₂)₃ [(cyclopentadienyl)tris(dimethylamido)hafnium]", "note": "HfCp(NMe₂)₃ → C₁₁H₂₂HfN₃* + H*, by C–H scission.", "r²SCAN+rVV10": -0.55, "rev-vdW-DF2": -0.3, "optB88-vdW": -0.52}, {"member": "Ru(EtCp)₂ [bis(ethylcyclopentadienyl)ruthenium]", "note": "Ru(EtCp)₂ → C₁₄H₁₇Ru* + H*, by C–H scission.", "r²SCAN+rVV10": -0.57, "rev-vdW-DF2": -0.28, "optB88-vdW": -0.43}, {"member": "RuO₄ [ruthenium tetroxide]", "note": "RuO₄ → its products* (Ru–O parted). It's taken to have no barrier, which DFT didn't test."}]}]}